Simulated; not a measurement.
{"material": "amorphous Si₇₀Sc₂₀Ti₁₀ oxide", "family": "silicate, aluminate and oxynitride glasses", "design": {"Al": 0, "Mg": 0, "Sr": 0, "La": 0, "Y": 0, "Sc": 20, "Ta": 0, "Ti": 10, "nitrogen": 0}, "nominal_atomic_percent": {"Si": 24.14, "Sc": 6.9, "Ti": 3.45, "O": 65.52}, "method": "One small cell of this glass, which a learned potential quenched from the melt. r²SCAN in the DFT code relaxed the atoms without spin, in a cell whose volume the potential had set, and HSE06 was run on the result. A gap lies between a cell's highest filled and lowest empty levels at Γ, so tail and defect states count. The formation energy is from the elements' crystals and O₂ and N₂ molecules, with no correction. The quench is many orders of magnitude faster than any real melt's, and the glass has no hydrogen or pores, so a deposited film may be denser or lighter. This composition may crystallise or unmix when it is really melted.", "check_against_measurements": "None of these values has been checked against measurements.", "atoms_in_the_cell": {"O": 53, "Sc": 6, "Si": 19, "Ti": 3}, "shows_crystalline_order": false, "formation_energy_ev_per_atom": -3.082, "r2scan_gap_ev": 3.118, "hse06_gap_ev": 4.416, "relaxation": {"converged": true, "steps": 8, "energy_change_ev": -0.136, "largest_force_left_ev_per_angstrom": 0.026}, "structure_from_the_learned_potential": {"cubic_cell_side_angstrom": 10.605, "positions_angstrom": {"O": [[2.348, 7.604, 1.949], [0.897, 2.02, 7.505], [7.607, 7.515, 6.526], [10.237, 3.52, 3.826], [2.0, 7.138, 5.989], [9.717, 4.904, 5.758], [6.832, 9.952, 0.294], [9.061, 9.13, 5.2], [9.548, 5.282, 1.802], [2.596, 2.037, 1.304], [9.398, 9.42, 0.605], [8.451, 0.31, 2.593], [1.121, 1.208, 9.828], [4.698, 0.781, 0.023], [3.266, 2.215, 8.872], [3.308, 7.949, 10.122], [2.502, 10.446, 7.867], [1.003, 9.881, 5.519], [9.182, 3.087, 7.339], [5.635, 7.948, 8.232], [10.553, 9.512, 3.155], [4.889, 3.835, 5.241], [9.915, 1.107, 4.843], [7.236, 4.654, 0.518], [0.722, 6.293, 3.524], [5.672, 0.491, 2.544], [6.427, 1.795, 5.909], [3.304, 8.755, 4.233], [2.239, 10.031, 0.818], [8.731, 0.664, 9.427], [0.165, 6.548, 10.139], [6.604, 8.505, 4.247], [5.129, 5.685, 10.128], [0.867, 5.297, 7.901], [8.827, 2.742, 1.292], [7.092, 4.384, 6.466], [0.219, 0.882, 1.578], [3.625, 5.902, 4.072], [4.6, 10.461, 5.762], [6.893, 9.967, 6.948], [8.076, 8.729, 8.952], [5.639, 3.095, 9.692], [2.324, 4.469, 5.854], [2.09, 4.632, 1.214], [4.582, 9.128, 1.51], [9.788, 4.15, 9.958], [8.52, 6.68, 4.155], [5.39, 0.995, 8.131], [3.401, 6.005, 7.846], [3.004, 3.439, 3.439], [7.348, 3.338, 4.052], [4.645, 3.841, 1.37], [8.898, 5.65, 8.152]], "Sc": [[9.877, 2.137, 9.008], [5.141, 9.676, 3.844], [0.883, 6.136, 1.344], [2.701, 9.387, 6.18], [8.738, 2.161, 3.203], [10.599, 2.823, 5.776]], "Si": [[10.285, 5.524, 9.028], [4.76, 1.784, 9.359], [5.675, 4.299, 0.182], [5.527, 10.472, 1.081], [3.502, 4.379, 4.653], [8.255, 9.877, 10.104], [6.434, 3.334, 5.364], [2.098, 5.76, 6.907], [7.078, 8.523, 7.68], [1.606, 0.898, 0.786], [8.792, 4.234, 0.78], [9.76, 10.277, 1.95], [10.254, 10.084, 4.695], [5.803, 0.514, 6.667], [8.624, 4.596, 6.933], [3.095, 8.672, 0.956], [2.029, 1.26, 8.404], [3.08, 3.518, 1.8], [7.937, 7.971, 4.975]], "Ti": [[2.383, 7.203, 3.979], [4.391, 6.916, 9.067], [9.763, 5.35, 3.847]]}}, "structure_relaxed_by_dft": {"cubic_cell_side_angstrom": 10.605, "positions_angstrom": {"O": [[2.317, 7.639, 1.952], [0.882, 2.021, 7.512], [7.574, 7.525, 6.559], [10.258, 3.485, 3.81], [1.959, 7.139, 5.956], [9.703, 4.807, 5.744], [6.829, 9.983, 0.312], [9.088, 9.107, 5.247], [9.543, 5.267, 1.794], [2.545, 2.076, 1.307], [9.392, 9.377, 0.615], [8.454, 0.285, 2.593], [1.097, 1.208, 9.828], [4.704, 0.83, 0.073], [3.252, 2.22, 8.894], [3.299, 7.946, 10.128], [2.503, 10.462, 7.875], [1.033, 9.895, 5.498], [9.143, 3.051, 7.375], [5.604, 8.023, 8.251], [10.544, 9.469, 3.16], [4.947, 3.889, 5.151], [9.89, 1.069, 4.811], [7.24, 4.622, 0.506], [0.729, 6.243, 3.507], [5.648, 0.463, 2.591], [6.373, 1.816, 5.935], [3.301, 8.738, 4.255], [2.244, 10.044, 0.794], [8.729, 0.647, 9.457], [0.152, 6.564, 10.103], [6.648, 8.519, 4.262], [5.146, 5.682, 10.101], [0.888, 5.308, 7.879], [8.853, 2.719, 1.229], [7.092, 4.389, 6.474], [0.199, 0.851, 1.596], [3.638, 5.957, 4.041], [4.609, 10.431, 5.775], [6.914, 9.991, 6.951], [8.057, 8.724, 8.972], [5.644, 3.096, 9.654], [2.424, 4.514, 5.86], [2.093, 4.683, 1.193], [4.577, 9.125, 1.506], [9.8, 4.159, 9.941], [8.57, 6.662, 4.23], [5.351, 0.939, 8.162], [3.395, 6.113, 7.834], [3.014, 3.493, 3.42], [7.422, 3.301, 4.079], [4.633, 3.843, 1.327], [8.918, 5.641, 8.124]], "Sc": [[9.855, 2.124, 9.056], [5.149, 9.641, 3.874], [0.869, 6.161, 1.321], [2.699, 9.396, 6.213], [8.771, 2.138, 3.152], [10.514, 2.766, 5.755]], "Si": [[10.295, 5.53, 9.001], [4.749, 1.778, 9.367], [5.679, 4.294, 0.148], [5.521, 10.485, 1.111], [3.541, 4.43, 4.622], [8.249, 9.859, 10.13], [6.466, 3.34, 5.358], [2.116, 5.786, 6.896], [7.059, 8.553, 7.698], [1.578, 0.905, 0.787], [8.807, 4.221, 0.764], [9.746, 10.234, 1.957], [10.26, 10.06, 4.693], [5.788, 0.513, 6.685], [8.622, 4.563, 6.939], [3.096, 8.681, 0.954], [2.015, 1.27, 8.409], [3.07, 3.552, 1.778], [7.956, 7.957, 5.013]], "Ti": [[2.378, 7.226, 3.972], [4.405, 6.945, 9.085], [9.779, 5.32, 3.832]]}}, "run_times": ["a learned potential's quench at 7 K/ps in LAMMPS, 4 melts to a run, 4 runs (400 to 403 atoms): 2,982 to 4,241 s each on 4 vCPUs (AMD EPYC, Intel Xeon).", "a learned potential's quench of 6 small cells in LAMMPS (81 atoms): 194 s on 4 vCPUs (AMD EPYC).", "r²SCAN relaxation, 6 runs (79 to 81 atoms): 46 to 138 s each on 16 vCPUs (Intel Xeon).", "r²SCAN single point, 6 runs (79 to 81 atoms): 8 to 16 s each on 16 vCPUs (Intel Xeon).", "HSE06 single point, 6 runs (79 to 81 atoms): 12 to 58 s each on 16 vCPUs (AMD EPYC, Intel Xeon)."]}